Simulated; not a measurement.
{"series": "Thermal ALD from Mo(PF3)6 and Si2Cl6 and then H2", "what_changes": "the film or its face", "about": "These values are gathered from the members' own records, and the series may have further members that aren't given here. A pair of members is compared in the methods that have both. The methods disagree on it if two put it in opposite orders, each by more than any stated margin, and it's otherwise too close to tell if one is within that margin. Signs are counted likewise. A percentage is null where the mean size is within the margin. Agreement between methods doesn't show that they're right.", "quantities": [{"quantity": "the width of the film's window of self-limited growth up to 400 °C, in K (25 for each temperature in it)", "methods_and_checks": ["Our own mean-field simulations of thermal ALD on one face of the film, every 25 °C from 50 to 650 °C, with rate constants from plane-wave DFT: rev-vdW-DF2's structures and vibrations, and each functional's single points. Doses are 10 Pa of the precursor for 2 s and 100 Pa of each co-reactant for 10 s. optB88-vdW is close kin to rev-vdW-DF2, and RPBE has no dispersion, which can give a molecule a false barrier to landing. The model has only the film's own surface and buries free carbon only where a quantity says so, so it can miss the decomposition that ends a real window. It assumes that by-products never return, so that an uphill cycle can run, that a dose of Si or B limits itself, and that just one layer of a compound film can react in a cycle, and mixes freely. It also assumes that H and a co-reactant's own species don't crowd the precursor's, though in DFT's layers they do. Many windows rest on that, so a note gives rev-vdW-DF2's value with shared crowding where it differs. Each cycle has its own list of steps, whose choice can change a carbon-bearing precursor's growth hundreds of times, and decide whether there is any. A full layer can jam, since a step's products need their whole size in it, which can give a false lack of growth. Growth can be very sensitive to those sizes: making one residue 7% smaller cut one cycle's a hundredfold, and giving fragments that differ only in H their own sizes, in place of one, moved some onsets by over 200 K, in several functionals alike. Growth counts as the film's where it's near its composition, the precursor doesn't go on depositing with its residues, and no one foreign solid stays favoured, with over one atom a nm² of its foreign elements on the face, through all the doses (in unlimited growth, the precursor's) of the last cycle, or of most of the last ones where they swing. One usually is after some dose, so a real film may be impure. Growth doesn't count as self-limited where a longer dose of the precursor, or of a co-reactant with Al or Zn, was found to raise the deposit steeply, to several layers. All four functionals put every checked deposition from a halide, a carbonyl or RuO4 too far uphill, by about half of its enthalpy's mean size, so a lack of growth, or etching, may be false even where they agree. This model missed our pass mark against published processes (70% of each outcome right, and temperatures within 50 K, better than guessing their median and 75% in order). So did an earlier version, whose cases guided its changes. It ran at its own doses, on flat faces, and is fitted to no case, but wasn't built blind to any. Growth counted, self-limited or not, at any temperature that the paper tried, unless one foreign solid stayed favoured. The figures are rev-vdW-DF2's. Its new cases are too few for a pass. Of 6 processes that grew the metal, it grew it in 3, but all of those are just old cases with one more dose. In 6 that grew an oxide or a nitride, it grew no metal, but nothing else either. For 7 precursors, its temperatures of decomposition were a mean 219 K from the published ones (42% of the absolute temperature; +162 K with its sign), or 120 K (23%; +40 K) if their carbon can become graphite, against 85 K for guessing their median. Many of the published ones are only upper bounds, and one is disputed. On the old cases, which are no test of the changes, it grew the metal in 19 of the 24 that did (RPBE in 4, and rev-vdW-DF2 in 2 if every adsorbate crowds every other), and wrongly in 3 of the 11 that didn't. It was off by 78 K (16%; +58 K) in 18 lowest reported temperatures of growth, against 47 K for guessing, and by 267 K (50%; +255 K) in 8 of decomposition, or 126 K (24%; +37 K) with graphite, against 86 K. Temperatures outside 50 to 650 °C count as those ends, and without graphite 9 of the 15 precursors didn't decompose below 650 °C. Most of the processes that grew the metal burn the ligands of Ru, Rh or Ir, and none confirms the model's growth from a chloride, or of a silicide or an aluminide. The model also missed our pass mark on published processes for Co, Cu, Ni, Pt, W and four nitrides, with no silicide or aluminide among them. They were listed beforehand, but the model was then changed after runs on closely related cycles, and a few weren't calculated. In rev-vdW-DF2 it grew the metal in 13 of 15 that did (7 if every adsorbate crowds every other, and 4 in RPBE), though two of those were only a Cu precursor's own decomposition. The count stayed at 13 until more of nitrogen's steps were added, which made it 14, but that came after these results had been seen, so the gain is no test. It grew the metal in just 2 of 12 more that had been set aside as poorer tests. It grew a conducting nitride in 2 of 10 that did, and only from 450 °C. Of 28 that gave an oxide, another nitride or nothing, it wrongly grew the conductor in 11 (4 with that crowding), and nothing in 14. With O₂ or O₃ as the only co-reactant, all 12 processes of Co, Cu, Ni and W really gave oxides, but it gave the metal in 7. It was off by a mean 122 K (23% of the absolute temperature; +89 K with its sign) in 11 lowest reported temperatures of growth, most of all on the nitrides, against 79 K for guessing their median. In 11 temperatures of decomposition, many only bounds and none on Cu or Ni, it was off by 264 K (51%; +264 K), or 135 K (26%; +84 K) with graphite, against 66 K. Those figures count as 650 °C the 2 that didn't grow below that, and the 7 that didn't decompose (1 with graphite)."], "members": [{"member": "Mo₃Si(110)", "rev-vdW-DF2": 0.0, "r²SCAN+rVV10": 0.0, "optB88-vdW": 0.0, "RPBE": 0.0}, {"member": "hexagonal MoSi₂(10-11)", "rev-vdW-DF2": 0.0, "r²SCAN+rVV10": 0.0, "optB88-vdW": 0.0, "RPBE": 0.0}, {"member": "tetragonal MoSi₂(110)", "note": "Up to 400 °C the film is etched as MoCl4 in only some functionals (400 °C in RPBE), so that may be their error.", "rev-vdW-DF2": 0.0, "r²SCAN+rVV10": 0.0, "optB88-vdW": 0.0, "RPBE": 0.0}, {"member": "tetragonal MoSi₂(112)", "rev-vdW-DF2": 0.0, "r²SCAN+rVV10": 0.0, "optB88-vdW": 0.0, "RPBE": 0.0}], "agreement": {"margin": 25.0, "all methods but RPBE": {"on_each_member's_sign": {"agree": 0, "disagree": 0, "too_close_to_tell": 4}, "on_each_pair's_order": {"agree": 0, "disagree": 0, "too_close_to_tell": 6}}, "all methods": {"on_each_member's_sign": {"agree": 0, "disagree": 0, "too_close_to_tell": 4}, "on_each_pair's_order": {"agree": 0, "disagree": 0, "too_close_to_tell": 6}}, "r²SCAN+rVV10 against rev-vdW-DF2": {"on_each_member's_sign": {"agree": 0, "disagree": 0, "too_close_to_tell": 4}, "on_each_pair's_order": {"agree": 0, "disagree": 0, "too_close_to_tell": 6}, "mean_difference": 0.0, "mean_absolute_difference_as_percent_of_the_mean_size": null, "mean_absolute_difference_in_changes_between_members_as_percent_of_their_mean_size": null}, "optB88-vdW against rev-vdW-DF2": {"on_each_member's_sign": {"agree": 0, "disagree": 0, "too_close_to_tell": 4}, "on_each_pair's_order": {"agree": 0, "disagree": 0, "too_close_to_tell": 6}, "mean_difference": 0.0, "mean_absolute_difference_as_percent_of_the_mean_size": null, "mean_absolute_difference_in_changes_between_members_as_percent_of_their_mean_size": null}, "RPBE against rev-vdW-DF2": {"on_each_member's_sign": {"agree": 0, "disagree": 0, "too_close_to_tell": 4}, "on_each_pair's_order": {"agree": 0, "disagree": 0, "too_close_to_tell": 6}, "mean_difference": 0.0, "mean_absolute_difference_as_percent_of_the_mean_size": null, "mean_absolute_difference_in_changes_between_members_as_percent_of_their_mean_size": null}}}]}